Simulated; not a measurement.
{"title": "He dissolved in Ni₂Al₃, between its sites and at its vacancies", "series": ["He in intermetallic compounds, at vacancies", "He in intermetallic compounds, between the sites", "Light impurities in Ni₂Al₃, at Al vacancies", "Light impurities in Ni₂Al₃, at Ni vacancies", "Light impurities in Ni₂Al₃, between the sites"], "method": "Plane-wave PAW DFT in VASP 6.6.1, in a neutral periodic cell of the ideal crystal, of fixed size, with no spin–orbit coupling. The supercells have no spin, though PBEsol tested the guest's main structures for a moment. The learned potentials PET-MAD-S 1.6 and PET-OMAD-S 1.0 proposed structures and shaped the optimiser's steps, and give none of the values. r²SCAN relaxed them with quicker settings: a coarse 2×2×2 k-mesh, a smearing of 0.2 eV, a cutoff of 400 eV, and softer PAW datasets, some with fewer semicore shells. Those also gave the guest's force constants, by central differences with the host held still. Its final energies are single points at 500 eV, with the recommended or harder datasets, on a 5×5×5 mesh in the coarse mesh's density (Harris's energy), extrapolated from a smearing of 0.1 eV to none. For those each structure was given any symmetry that it had within 0.1 Å, and stretched to those datasets' lattice, which was relaxed at 800 eV. r²SCAN+rVV10, PBEsol and RPBE gave single points at those structures on the coarse mesh, stretched to each one's own lattice (for r²SCAN+rVV10 only to first order, by the pressure), and take r²SCAN's correction for the mesh and its force constants. Each relaxed its own gases and elements.", "search": "Each potential relaxed the guest from starts all over the crystal and within 2.8 Å of each vacancy, and shook the lowest forms. Forms with a neighbour of another element in the vacancy, and the guest at that neighbour's site, were also sought. r²SCAN screened the unlike low ones by single points, and relaxed the likeliest. A lower form can be missed, and the guest meets no other defect or guest. Twenty random cases were searched again, harder and from another seed but with the same potentials. They gave no lower interstitial, and one trap that was 0.04 eV lower. ", "definitions": "A solution energy is that of putting one guest atom in the crystal, in the lowest form found, and is positive where that costs energy. It's static unless it has the zero-point energies, of the guest and the gas alone. At a vacancy the guest may take the empty site or lie beside it, and the removed atom joins its own pure element (face-centred cubic Al; face-centred cubic Ni), so those energies are lower in a crystal that is poor in that element, and the sites are not for one equilibrium. A binding energy is that gained when an interstitial guest meets a vacancy that is already there. A solubility is the guests per host atom in equilibrium with 1 bar of each named gas, for an ideal gas and guests that don't meet. Above about −2 it only says how far the guest's activity must fall for the solution to be dilute, and any compound that the guest forms with the host would cap it. Values at a temperature count the guest's own harmonic vibrations and its equivalent places, but not the host's vibrations, expansion, melting or changes of phase, which can be worth a decade or two. A relaxation volume is the defect's swelling of the crystal at a fixed shape: the rise in the cell's pressure times its volume, over the bulk modulus for an even scaling of the perfect crystal. A free crystal's can differ much where the crystal is anisotropic or its atoms shift under pressure, and a small one even in sign. The strain energy is roughly what the even swelling would release, and hasn't been taken off.", "known_errors": "We found no sound measurement for this sort of guest and host, so these values are unchecked. In tests, a still finer mesh moved solution and binding energies by up to 0.07 eV (6%) in eight cases, harder datasets at 600 eV by up to 0.04 eV (1%) in six, and a self-consistent density moved five solution energies by up to 0.03 eV (1%). Seventeen metals' vacancies were within 3% of a second program's. The fine mesh's own correction can be 0.6 eV (20 to 60%), so the other methods, which borrow it, aren't wholly independent. The cell's size wasn't tested. Relaxation volumes come from the coarse mesh, and were up to 12% off for five interstitials, and probably about 20% for copper's vacancy, though one doubtful test gave 50%.", "doubts": ["Some of these results are doubtful; see the notes after them."], "host": {"name": "Ni₂Al₃", "structure": "Ni₂Al₃ type", "space_group": "P-3m1 (164)", "r²SCAN lattice constants, Å": [4.002, 4.001, 4.866], "r²SCAN bulk modulus, under a uniform stretch with no relaxation, GPa": 145, "supercell": "90 sites, about 12 Å or more from their images", "formation energy, eV per atom": {"r²SCAN": -0.65, "r²SCAN+rVV10": -0.64, "PBEsol": -0.62, "RPBE": -0.6}, "r²SCAN mean Bader charges, e": {"Ni": -2.64, "Al": 1.76}}, "forms": {"as an interstitial": {"solution energy, eV": {"from He gas": {"static": {"r²SCAN": 1.72, "r²SCAN+rVV10": 1.68, "PBEsol": 1.51, "RPBE": 1.69}, "with zero-point energies": {"r²SCAN": 1.81, "r²SCAN+rVV10": 1.78, "PBEsol": 1.6, "RPBE": 1.79}}}, "agreement": "r²SCAN, r²SCAN+rVV10, PBEsol and RPBE put the static solution energy from He gas from 1.51 to 1.72 eV, a spread of 12% of r²SCAN's value.", "log₁₀ of the solubility in this form": {"under He": {"100 °C": {"r²SCAN": -30.7, "r²SCAN+rVV10": -30.3, "PBEsol": -27.9, "RPBE": -30.4}, "400 °C": {"r²SCAN": -20.1, "r²SCAN+rVV10": -19.9, "PBEsol": -18.6, "RPBE": -19.9}, "800 °C": {"r²SCAN": -15.2, "r²SCAN+rVV10": -15.0, "PBEsol": -14.2, "RPBE": -15.1}}}, "r²SCAN's lowest form": {"form": "The guest lies 2.42 Å from the nearest site, which is one of Al.", "guest's nearest atoms' distances, Å": {"Al": [2.47, 2.47, 2.47, 2.47, 2.47, 2.47, 2.51, 2.51], "Ni": [2.89, 2.89, 2.89, 2.89, 2.89, 2.89]}, "guest's Bader charge, e": -0.14, "guest's Bader volume, Å³": 5.1, "quanta of the guest's vibrations, meV": [58, 67, 67], "relaxation volume, Å³": 3.8, "strain energy of the fixed cell, eV": 0.01, "atoms around the guest (x y z from it, Å)": "Al 2.04 1.18 -0.72; Al -2.04 1.18 -0.72; Al 0.00 2.36 0.72; Al 0.00 -2.36 -0.72; Al 2.04 -1.18 0.72; Al -2.04 -1.18 0.72; Al 0.00 0.00 -2.51; Al 0.00 0.00 2.51; Ni 0.00 2.32 -1.72; Ni 2.01 1.16 1.72; Ni -2.01 1.16 1.72; Ni 2.01 -1.16 -1.72; Ni -2.01 -1.16 -1.72; Ni 0.00 -2.32 1.72"}}, "at the Al vacancy": {"site": "Al has 2 kinds of site, and its lowest vacancy found is on the Wyckoff site 1a alone, and on the site 2d with the guest, so the binding energy includes that move.", "lone vacancy's formation energy, eV": {"r²SCAN": 3.21, "r²SCAN+rVV10": 3.28, "PBEsol": 3.15, "RPBE": 2.75}, "solution energy, with the making of the vacancy, eV": {"from He gas": {"static": {"r²SCAN": 4.8, "r²SCAN+rVV10": 4.86, "PBEsol": 4.6, "RPBE": 4.38}, "with zero-point energies": {"r²SCAN": 4.86, "r²SCAN+rVV10": 4.92, "PBEsol": 4.66, "RPBE": 4.44}}}, "binding energy, eV": {"static": {"r²SCAN": 0.13, "r²SCAN+rVV10": 0.1, "PBEsol": 0.05, "RPBE": 0.05}, "with zero-point energies": {"r²SCAN": 0.16, "r²SCAN+rVV10": 0.14, "PBEsol": 0.09, "RPBE": 0.09}}, "agreement": "r²SCAN, r²SCAN+rVV10, PBEsol and RPBE put the static binding energy from 0.05 to 0.13 eV, a spread of 62% of r²SCAN's value.", "log₁₀ of the vacancies per host atom that would trap half of the guests": {"100 °C": {"r²SCAN": -3.5, "r²SCAN+rVV10": -3.2, "PBEsol": -2.5, "RPBE": -2.5}, "400 °C": {"r²SCAN": -2.7, "r²SCAN+rVV10": -2.5, "PBEsol": -2.1, "RPBE": -2.1}, "800 °C": {"r²SCAN": -2.3, "r²SCAN+rVV10": -2.2, "PBEsol": -1.9, "RPBE": -1.9}}, "in r²SCAN": {"form": "The guest is on a site of Al, 0.4 Å from its centre.", "guest's nearest atoms' distances, Å": {"Ni": [2.19, 2.78, 2.78, 2.78, 2.81], "Al": [2.6, 2.6, 2.6]}, "guest's Bader charge, e": -0.1, "guest's Bader volume, Å³": 6.2, "quanta of the guest's vibrations, meV": [37, 37, 40], "relaxation volume, Å³": 2.1, "strain energy of the fixed cell, eV": 0.0, "atoms around the guest (x y z from it, Å)": "Ni 0.00 0.00 2.19; Al -2.07 1.19 1.03; Al 2.07 1.19 1.03; Al 0.00 -2.39 1.03; Ni -2.07 1.20 -1.41; Ni 2.07 1.20 -1.41; Ni 0.00 -2.39 -1.41; Ni 0.00 0.00 -2.81; Al 0.00 2.27 -2.02; Al -1.96 -1.13 -2.02; Al 1.96 -1.13 -2.02"}}, "at the Ni vacancy": {"lone vacancy's formation energy, eV": {"r²SCAN": 2.14, "r²SCAN+rVV10": 2.15, "PBEsol": 2.06, "RPBE": 1.93}, "solution energy, with the making of the vacancy, eV": {"from He gas": {"static": {"r²SCAN": 3.85, "r²SCAN+rVV10": 3.83, "PBEsol": 3.57, "RPBE": 3.63}, "with zero-point energies": {"r²SCAN": 3.94, "r²SCAN+rVV10": 3.93, "PBEsol": 3.67, "RPBE": 3.72}}}, "binding energy, eV": {"static": {"r²SCAN": 0.01, "r²SCAN+rVV10": 0.0, "PBEsol": -0.01, "RPBE": 0.0}, "with zero-point energies": {"r²SCAN": 0.01, "r²SCAN+rVV10": 0.01, "PBEsol": -0.01, "RPBE": 0.0}}, "agreement": "r²SCAN, r²SCAN+rVV10, PBEsol and RPBE put the static binding energy from -0.01 to 0.01 eV, and differ on its sign.", "note": "The guest is hardly bound, or repelled, at the places tried near that vacancy, and one further off may bind it more.", "in r²SCAN": {"form": "The guest lies 2.32 Å from the nearest site, which is one of Al. Site with no atom of its own within 0.7 Å: Ni (2.8 Å from the guest).", "guest's nearest atoms' distances, Å": {"Al": [2.46, 2.46, 2.47, 2.48, 2.49, 2.53, 2.53, 2.61], "Ni": [2.84, 2.84, 2.91, 2.91, 2.99]}, "guest's Bader charge, e": -0.14, "guest's Bader volume, Å³": 5.4, "quanta of the guest's vibrations, meV": [48, 65, 69], "relaxation volume, Å³": 2.3, "strain energy of the fixed cell, eV": 0.0, "atoms around the guest (x y z from it, Å)": "Al 2.12 1.08 -0.61; Al -2.12 1.08 -0.61; Al 0.00 2.31 0.86; Al 0.00 -0.04 -2.48; Al 0.00 -2.41 -0.62; Al 2.03 -1.25 0.84; Al -2.03 -1.25 0.84; Al 0.00 -0.06 2.61; Ni 2.00 -1.20 -1.62; Ni -2.00 -1.20 -1.62; Ni 2.00 1.11 1.81; Ni -1.99 1.11 1.81; Ni 0.00 -2.37 1.83"}}}, "notes_on_the_results": {"doubts": ["Another relaxation of the Al vacancy, alone or with the guest, didn't finish, and might have ended lower."]}, "run_times": ["a perfect crystal, relaxed in r²SCAN in VASP, 4 runs (1 to 5 atoms): 50 to 690 s each on 32 vCPUs (AMD EPYC).", "a perfect crystal, relaxed in PBEsol in VASP, 3 runs (1 to 5 atoms): 27 to 239 s each on 32 vCPUs (AMD EPYC, Intel Xeon).", "a perfect crystal, relaxed in RPBE in VASP, 3 runs (1 to 5 atoms): 27 to 380 s each on 32 vCPUs (AMD EPYC).", "a perfect crystal, relaxed in r²SCAN+rVV10 in VASP, 3 runs (1 to 5 atoms): 52 to 560 s each on 32 vCPUs (AMD EPYC, Intel Xeon).", "a reference gas, relaxed in r²SCAN in VASP, with its vibrations (1 atoms): 48 s on 16 vCPUs (AMD EPYC).", "a reference gas, relaxed in PBEsol in VASP, with its vibrations (1 atoms): 33 s on 16 vCPUs (AMD EPYC).", "a reference gas, relaxed in RPBE in VASP, with its vibrations (1 atoms): 43 s on 16 vCPUs (AMD EPYC).", "a reference gas, relaxed in r²SCAN+rVV10 in VASP, with its vibrations (1 atoms): 65 s on 16 vCPUs (AMD EPYC).", "single points in r²SCAN and r²SCAN+rVV10 in VASP, with Bader charges by critic2, and r²SCAN's levels on the fine mesh, 8 runs (89 to 91 atoms): 1,099 to 3,156 s each on 32 vCPUs (AMD EPYC, Intel Xeon).", "a PBEsol single point in VASP, on the coarse mesh, 8 runs (89 to 91 atoms): 292 to 518 s each on 16 vCPUs (AMD EPYC, Intel Xeon).", "a RPBE single point in VASP, on the coarse mesh, 8 runs (89 to 91 atoms): 296 to 821 s each on 16 vCPUs (AMD EPYC, Intel Xeon).", "a search for forms and paths with the learned potential PET-MAD-S 1.6, which only proposes structures (91 atoms): 1,468 s on 8 vCPUs (Intel Xeon).", "a search for forms and paths with the learned potential PET-OMAD-S 1.0, which only proposes structures (91 atoms): 663 s on 8 vCPUs (Intel Xeon).", "the choice of the next runs, with any further paths from the learned potential PET-MAD-S 1.6, 7 runs: 1 to 4 s each on 4 vCPUs (AMD EPYC, Intel Xeon).", "a r²SCAN single point in VASP, to screen a proposed structure, 58 runs (89 to 91 atoms): 304 to 1,997 s each on 16 vCPUs (AMD EPYC, Intel Xeon).", "a r²SCAN relaxation in VASP, with the guest's force constants, 5 runs (90 to 91 atoms): 971 to 5,393 s each on 32 vCPUs (AMD EPYC).", "a r²SCAN search for a saddle in VASP, with the guest's force constants and a descent to its ends, 4 runs (91 atoms): 2,073 to 3,984 s each on 32 vCPUs (AMD EPYC, Intel Xeon).", "PBEsol single points in VASP, with and without spin, 4 runs (90 to 91 atoms): 919 to 1,217 s each on 16 vCPUs (AMD EPYC, Intel Xeon).", "a search for single sites' forms with the learned potential PET-MAD-S 1.6, which only proposes structures, 2 runs (89 atoms): 272 to 618 s each on 4 vCPUs (AMD EPYC).", "a search for single sites' forms with the learned potential PET-OMat-S 1.0, which only proposes structures, 2 runs (89 atoms): 242 to 351 s each on 4 vCPUs (AMD EPYC).", "a r²SCAN relaxation in VASP, 5 runs (89 atoms): 475 to 718 s each on 32 vCPUs (AMD EPYC, Intel Xeon).", "a search for the guest's forms at a vacancy with the learned potential PET-MAD-S 1.6, which only proposes structures, 4 runs (90 atoms): 118 to 438 s each on 8 vCPUs (AMD EPYC, Intel Xeon).", "a search for the guest's forms at a vacancy with the learned potential PET-OMAD-S 1.0, which only proposes structures, 2 runs (90 atoms): 106 to 172 s each on 8 vCPUs (AMD EPYC)."]}